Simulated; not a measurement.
{"material": "Pmc2₁ ScAlN₂(100) [wurtzite (11-20)] on Cmc2₁ Ge₂ON₂(100)", "family": "junctions of semiconductors and insulators", "design": {"substrate": "Ge2ON2", "film": "ScAlN2", "fit": 1}, "method": "One abrupt interface between two stoichiometric slabs in vacuum, at 0 K, with the film strained to the substrate. Indices are on the axes of each space group's standard setting. Each crystal was relaxed beforehand in r²SCAN+rVV10 in VASP. The learned potential PET-MAD ranked its faces and endings, and with D3 chose the arrangement, and but for magnetic metals and some other magnets set the film's thinning and inner displacements and each slab's far face, which DFT holds as they are. r²SCAN+rVV10 in our DFT code (PAW, 480 eV, dipole correction) relaxed up to 6 Å on each side of the interface, and the same atoms of each slab alone, for up to three pairs of endings. The values are those of the pair with the highest work of separation less the cost of its two cuts, which is the potential's less what the bare slabs gain in DFT. Band edges are those of the unstrained bulk crystals in HSE06, plus any spin–orbit shift from r²SCAN in VASP, lined up by the atoms' potentials in each slab's middle, and followed to the interface along any field there.", "check_against_measurements": {"summary": "The valence offsets were compared with published measurements on 103 pairs, whatever face was measured, and the conduction offsets on 40, many of them derived from measured gaps. They were 0.91 and 0.93 eV off (root mean square). Half of the valence offsets were within 0.38 eV, but 19 missed by over 1 eV, and the worst by 3.9 eV. Sorted afterwards, those with a face that is said to be made neutral by a partly filled plane, or with a warning of a field, did no better than predicting no change, and those with a gap of over 6 eV were about 1.2 eV off. The work and the dipole are unchecked. About a fifth of the library was added after this comparison: most of its magnets, ordered alloys and semimetals, every crystal of over 24 atoms, and those with Pr, Nd or a noble gas.", "properties": {"valence offset": {"bar": "missed, with a mean error in a change of 0.92 eV, against a bar of 0.35 and 1.76 for predicting no change", "least_change_taken_as_resolved": "0.95 eV"}, "conduction offset": {"bar": "missed, with a mean error in a change of 0.70 eV, against a bar of 0.35 and 1.42 for predicting no change", "least_change_taken_as_resolved": "0.95 eV"}}}, "warnings": ["Under this face, ScAlN₂'s ordered cell has planes with unlike shares of Sc and Al, where a random alloy's are alike. So its bare levels and the values belong to this ordering and ending, and needn't be the alloy's.", "ScAlN₂ is a small ordered cell, which stands for a crystal whose mixed atoms are usually disordered. Its gap and band edges may differ from a random one's by a few tenths of an eV.", "Nothing tests how far the two crystals would react in time, or whether this interface could be grown. Other faces, endings or oxygen contents can give very different values."], "caution": "Some of these results are doubtful; see the notes after them.", "substrate": {"formula": "Ge2ON2", "space_group": "Cmc2_1", "lattice_lengths_A": [9.301, 5.747, 5.109], "face": "(100)", "cells_in_the_ending": 1, "outer_planes_before_relaxing": "O, Ge₂N₂ at 1.8 Å, Ge₂N₂ at 2.9 Å (the cut goes through a plane of O₂, and leaves it partly filled, with O)", "on_the_relaxed_bare_face": "each element's outermost atom lies at a depth of 0.0 Å for O, 1.5 Å for Ge and 2.0 Å for N", "hse06_gap_eV": 4.46, "r2scan_rvv10_gap_without_spin_orbit_coupling_eV": 3.38, "spin_orbit_coupling_included": true, "bare_ionisation_energy_eV": 10.59, "bare_electron_affinity_eV": 6.13}, "film": {"formula": "ScAlN2", "space_group": "Pmc2_1", "lattice_lengths_A": [3.322, 5.916, 4.934], "face": "(100)", "cells_in_the_ending": 1, "outer_planes_before_relaxing": "Al₂N₂, Sc₂N₂ at 1.7 Å", "on_the_relaxed_bare_face": "each element's outermost atom lies at a depth of 0.0 Å for N, 0.3 Å for Al and 1.6 Å for Sc", "note": "The lattice lengths are the unstrained crystal's, and the bare levels the strained film's.", "hse06_gap_eV": 4.21, "r2scan_rvv10_gap_without_spin_orbit_coupling_eV": 3.37, "spin_orbit_coupling_included": false, "bare_ionisation_energy_eV": 6.81, "bare_electron_affinity_eV": 2.6}, "fit": "1 cell of ScAlN₂(100) on 1 of Ge₂ON₂(100), with [001] along [001], in 29.4 Å² and 88 atoms; the film is strained by +3.5% and −2.9% in the plane and +0.1% along its normal", "values": {"valence_offset_eV": 1.06, "conduction_offset_eV": 0.82, "work_of_separation_J_per_m2": 3.59, "shortest_distance_across_A": 1.79, "interface_dipole_eV": -2.71, "alignment": "staggered (type II), with the lower conduction edge in Ge₂ON₂ and the higher valence edge in ScAlN₂"}, "standard_errors": {}, "definitions": {"valence_offset_eV": "The film's valence edge less the substrate's.", "conduction_offset_eV": "The film's conduction edge less the substrate's.", "work_of_separation_J_per_m2": "The energy to part the interface into two relaxed slabs, with the film still strained.", "shortest_distance_across_A": "The shortest distance between an atom of the substrate and one of the film.", "interface_dipole_eV": "How far joining raises the film's levels against the substrate's, from where a common vacuum level puts them."}, "search": ["the learned potential PET-MAD, with D3's dispersion, relaxed 32 placings of 2 pairs of endings, and has a work of separation of 3.50 J/m² for this one", "Ge₂ON₂ ends, before relaxing and in one cell of its face, in O, Ge₂N₂ at 1.8 Å, Ge₂N₂ at 2.9 Å (the cut goes through a plane of O₂, and leaves it partly filled, with O)", "ScAlN₂ ends, before relaxing and in one cell of its face, in Al₂N₂, Sc₂N₂ at 1.7 Å", "ScAlN₂'s indices are on its ordered cell's axes, and its (100) is the (11-20) face of its parent wurtzite"], "other_endings": ["in the same DFT with ScAlN₂ ending in Sc₂N₂, Al₂N₂ at 1.7 Å, which ranks 0.56 J/m² behind: valence offset +2.59 eV, conduction offset +2.35 eV, dipole −4.12 eV and work of separation 3.03 J/m², with a bare ionisation energy of 3.87 eV for ScAlN₂ and N–Ge nearest across (its joined cell's furthest atom, of N, moved 1.27 Å; less sure, for states deep in a bare slab's gap and a rearranged joined cell)"], "bonding": "shortest distance across 1.79 Å (Al–O, the film's atom first); contacts within 1.17 times their covalent radii and 0.7 Å of both atoms' shortest: Al–O 3.4 per nm² at 1.79 Å, N–Ge 6.8 per nm² at 1.85–1.86 Å, Al–N 6.8 per nm² at 2.14–2.18 Å, Sc–O 3.4 per nm² at 2.24 Å", "structure": {"cell_A": [[5.109, 0.0, 0.0], [0.0, 5.747, 0.0], [0.0, 0.0, 50.4]], "symbols": "O Ge Ge N N N N Ge Ge O O Ge Ge N N N N Ge Ge O O Ge Ge N N N N Ge Ge O O Ge Ge N N N N Ge Ge O Sc Sc N N Al Al N N Sc Sc N N Al Al N N Sc Sc N N Al Al N N Sc Sc N N Al Al N N Sc Sc N N Al Al N N Sc Sc N N Al Al N N", "substrate_atoms": 40, "positions_from_the_learned_potential_A": [[0.44, 4.37, 6.62], [0.08, 4.79, 8.16], [2.54, 0.79, 8.77], [3.39, 5.01, 8.71], [0.79, 0.76, 8.7], [0.77, 3.69, 9.55], [3.38, 2.19, 9.42], [2.55, 3.78, 9.79], [0.06, 2.04, 9.79], [0.4, 1.45, 11.41], [3.01, 4.27, 11.42], [0.02, 1.98, 13.04], [2.57, 3.77, 13.04], [3.33, 2.13, 13.33], [0.78, 3.62, 13.33], [0.78, 0.75, 14.16], [3.33, 5.0, 14.16], [2.57, 0.89, 14.45], [0.02, 4.85, 14.45], [0.46, 4.33, 16.07], [3.02, 1.42, 16.07], [0.02, 4.85, 17.69], [2.57, 0.89, 17.69], [3.33, 5.0, 17.98], [0.78, 0.75, 17.98], [0.78, 3.62, 18.81], [3.33, 2.13, 18.81], [2.57, 3.77, 19.1], [0.02, 1.98, 19.1], [0.4, 1.47, 20.76], [2.99, 4.37, 20.69], [5.01, 2.12, 22.3], [2.49, 3.85, 22.28], [3.2, 2.16, 22.52], [0.66, 3.79, 22.48], [0.57, 1.04, 23.68], [3.18, 5.02, 23.5], [2.48, 1.33, 24.01], [5.03, 4.95, 23.67], [2.22, 2.86, 24.99], [5.0, 4.0, 43.78], [2.45, 2.01, 43.78], [2.93, 3.96, 43.64], [0.37, 2.05, 43.64], [2.4, 4.92, 42.1], [4.95, 1.09, 42.1], [0.5, 5.06, 42.15], [3.05, 0.95, 42.14], [4.98, 4.02, 40.45], [2.43, 1.98, 40.44], [2.83, 4.06, 40.42], [0.27, 1.95, 40.42], [2.35, 4.95, 38.78], [4.91, 1.06, 38.78], [0.47, 5.05, 38.78], [3.03, 0.95, 38.78], [4.97, 4.02, 37.12], [2.42, 1.99, 37.12], [2.82, 4.06, 37.12], [0.26, 1.95, 37.12], [2.35, 4.95, 35.46], [4.91, 1.06, 35.46], [0.47, 5.05, 35.46], [3.03, 0.95, 35.46], [4.97, 4.02, 33.79], [2.42, 1.99, 33.79], [2.82, 4.06, 33.79], [0.26, 1.95, 33.79], [2.35, 4.95, 32.13], [4.91, 1.06, 32.13], [0.47, 5.05, 32.13], [3.03, 0.95, 32.13], [4.97, 4.02, 30.47], [2.42, 1.99, 30.47], [2.82, 4.06, 30.47], [0.26, 1.95, 30.47], [2.37, 4.96, 28.83], [4.89, 1.03, 28.84], [0.48, 5.04, 28.8], [3.02, 0.97, 28.79], [4.97, 3.94, 27.18], [2.43, 1.99, 27.04], [2.88, 4.02, 27.29], [0.28, 1.88, 27.18], [2.42, 4.58, 25.49], [4.97, 0.9, 25.69], [0.52, 4.9, 25.44], [3.14, 0.62, 25.59]], "relaxed_positions_A": [[0.44, 4.37, 6.62], [0.08, 4.79, 8.16], [2.54, 0.79, 8.77], [3.39, 5.01, 8.71], [0.79, 0.76, 8.7], [0.77, 3.69, 9.55], [3.38, 2.19, 9.42], [2.55, 3.78, 9.79], [0.06, 2.04, 9.79], [0.4, 1.45, 11.41], [3.01, 4.27, 11.42], [0.02, 1.98, 13.04], [2.57, 3.77, 13.04], [3.33, 2.13, 13.33], [0.78, 3.62, 13.33], [0.78, 0.75, 14.16], [3.33, 5.0, 14.16], [2.57, 0.89, 14.45], [0.02, 4.85, 14.45], [0.46, 4.33, 16.07], [3.02, 1.42, 16.07], [0.02, 4.85, 17.69], [2.57, 0.89, 17.69], [3.33, 5.0, 17.98], [0.78, 0.75, 17.98], [0.78, 3.62, 18.81], [3.33, 2.13, 18.81], [2.57, 3.77, 19.1], [0.02, 1.98, 19.1], [0.42, 1.48, 20.75], [3.0, 4.36, 20.69], [5.0, 2.13, 22.3], [2.49, 3.86, 22.29], [3.2, 2.16, 22.52], [0.66, 3.8, 22.47], [0.57, 1.04, 23.67], [3.17, 5.03, 23.5], [2.47, 1.33, 24.01], [5.02, 4.96, 23.67], [2.23, 2.86, 25.0], [5.01, 4.0, 43.79], [2.45, 2.01, 43.79], [2.93, 3.96, 43.65], [0.38, 2.05, 43.65], [2.4, 4.92, 42.11], [4.96, 1.09, 42.11], [0.51, 5.06, 42.16], [3.06, 0.95, 42.16], [4.99, 4.02, 40.46], [2.43, 1.98, 40.46], [2.83, 4.06, 40.43], [0.28, 1.94, 40.43], [2.36, 4.95, 38.79], [4.91, 1.05, 38.79], [0.48, 5.05, 38.79], [3.03, 0.95, 38.79], [4.98, 4.02, 37.13], [2.42, 1.98, 37.13], [2.82, 4.06, 37.13], [0.27, 1.95, 37.13], [2.36, 4.95, 35.47], [4.91, 1.05, 35.47], [0.48, 5.05, 35.47], [3.03, 0.95, 35.47], [4.98, 4.02, 33.81], [2.42, 1.98, 33.81], [2.82, 4.06, 33.81], [0.27, 1.95, 33.81], [2.36, 4.95, 32.14], [4.91, 1.05, 32.14], [0.48, 5.05, 32.15], [3.03, 0.95, 32.14], [4.98, 4.02, 30.48], [2.42, 1.98, 30.48], [2.82, 4.06, 30.48], [0.27, 1.95, 30.48], [2.37, 4.96, 28.84], [4.89, 1.03, 28.85], [0.48, 5.03, 28.8], [3.02, 0.96, 28.8], [4.98, 3.94, 27.19], [2.44, 1.99, 27.05], [2.89, 4.02, 27.29], [0.28, 1.88, 27.19], [2.42, 4.57, 25.49], [4.96, 0.9, 25.69], [0.51, 4.9, 25.44], [3.14, 0.61, 25.59]], "largest_force_eV_per_A": 0.025}, "notes_on_the_results": {"warnings": ["Alone, the slab of Ge₂ON₂ has states deep in its gap, as a face that isn't fully reconstructed does. Its bare levels, the dipole and the work may therefore be far from a real surface's, and so may the line-up where the crystals hardly bond.", "The joined cell has rearranged, moving an atom of O in Ge₂ON₂ by 1.7 Å, and another search could end elsewhere."]}, "run_times": ["structure search with the learned potential PET-MAD and D3 (88 atoms): 198 s on 16 vCPUs (AMD EPYC).", "r²SCAN+rVV10 potentials and edges of a bulk crystal in our DFT code, 2 runs (8 to 10 atoms): 4 to 5 s each on 16 vCPUs (AMD EPYC).", "HSE06 band edges of a bulk crystal in our DFT code, 2 runs (8 to 10 atoms): 5 to 33 s each on 16 vCPUs (AMD EPYC).", "r²SCAN+rVV10 relaxation of a slab in our DFT code, 5 runs (40 to 88 atoms): 45 to 334 s each on 16 vCPUs (Intel Xeon).", "r²SCAN+rVV10 single point of a slab in our DFT code, 5 runs (40 to 88 atoms): 17 to 89 s each on 16 vCPUs (Intel Xeon)."]}